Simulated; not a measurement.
{"series": "Single impacts of Ar at 35 eV on Si₀.₅Ge₀.₅(100), along the normal, aimed at a point 0.1 Å from the middle of the widest gap between the top atoms", "what_changes": "the surface's ending or coverage, and with it the atoms at the aim", "about": "These values are gathered from the members' own records, and the series may have further members that aren't given here. A pair of members is compared in the methods that have both. The methods disagree on it if two put it in opposite orders, each by more than any stated margin, and it's otherwise too close to tell if one is within that margin. Signs are counted likewise. A percentage is null where the mean size is within the margin. Agreement between methods doesn't show that they're right.", "quantities": [{"quantity": "the share of its energy that the projectile takes away, in %", "methods_and_checks": ["Each value is from one trajectory of a neutral atom into a slab at rest, by Born–Oppenheimer dynamics in VASP in the functional that is named. It hasn't been checked against measurements. The periodic cells are small, which can change what leaves and the damage. Such cells were tested against much larger ones with Ar, on a learned potential. Where either cell lost an atom off its top, both lost as many in about 70%. The counts of broken bonds differed by 28% of their mean. Bonds are judged by distance."], "members": [{"member": "Si₀.₅Ge₀.₅(100)-(2×1), with one Cl on each dimer atom", "note": "In r²SCAN: The Ar is reflected, and keeps 2.86 eV (8.2% of its energy). Nothing else leaves within 384 fs. Once relaxed, atoms of the slab that have moved by over 1 Å: 1 Ge (it began 2.6 Å beneath the host's top). The furthest move is 4.42 Å. Bonds between its remaining atoms that are broken: 3 Ge–Ge. New ones: 6 Ge–Si and 2 Ge–Ge (2.37 to 2.88 Å). Its own record lists a doubt.", "r²SCAN": 8.2}, {"member": "bare Si₀.₅Ge₀.₅(100), with buckled dimers (p(2×2))", "note": "In r²SCAN: The Ar is reflected, and keeps 8.05 eV (23.0% of its energy). Nothing else leaves within 478 fs. Once relaxed, atoms of the slab that have moved by over 1 Å: 1 Ge and 2 Si (the deepest began 4.4 Å beneath the host's top), of which 1 took a like atom's place. The furthest move is 3.98 Å. Bonds between its remaining atoms that are broken: 4 Ge–Si, 3 Si–Si and 3 Ge–Ge. New ones: 6 Ge–Si and 3 Si–Si (2.20 to 2.61 Å). Its own record lists a doubt.", "r²SCAN": 23.0}]}, {"quantity": "the projectile's greatest depth beneath the top layer of Si and Ge atoms, in Å", "methods_and_checks": ["Each value is from one trajectory of a neutral atom into a slab at rest, by Born–Oppenheimer dynamics in VASP in the functional that is named. It hasn't been checked against measurements. That layer's height is the one above which the slab at rest has about one such atom per 30 Å²."], "members": [{"member": "Si₀.₅Ge₀.₅(100)-(2×1), with one Cl on each dimer atom", "note": "Its highest Si, which is bonded to 3 Ge and 1 Cl, lies 0.0 Å above that layer, and its highest atom of any kind 2.1 Å. Its own record lists a doubt.", "r²SCAN": 1.25}, {"member": "bare Si₀.₅Ge₀.₅(100), with buckled dimers (p(2×2))", "note": "Its highest Ge, which is bonded to 2 Ge and 1 Si, lies 0.9 Å above that layer, and its highest atom of any kind 0.9 Å. Its own record lists a doubt."}]}, {"quantity": "the greatest kinetic energy of any of the slab's atoms, in eV", "methods_and_checks": ["Each value is from one trajectory of a neutral atom into a slab at rest, by Born–Oppenheimer dynamics in VASP in the functional that is named. It hasn't been checked against measurements."], "members": [{"member": "Si₀.₅Ge₀.₅(100)-(2×1), with one Cl on each dimer atom", "note": "Its own record lists a doubt.", "r²SCAN": 20.5}, {"member": "bare Si₀.₅Ge₀.₅(100), with buckled dimers (p(2×2))", "note": "Its own record lists a doubt.", "r²SCAN": 14.27}]}, {"quantity": "the potential energy at the step with the greatest force on the projectile, in eV", "methods_and_checks": ["Single points in VASP on structures from one r²SCAN trajectory for each member, counted from the slab at rest and the projectile far away. All the methods share those structures, and what an impact leaves is partly chance, so their agreement doesn't make a jump between members a trend. No such energy has been checked against a measurement."], "members": [{"member": "Si₀.₅Ge₀.₅(100)-(2×1), with one Cl on each dimer atom", "note": "Its own record lists a doubt.", "r²SCAN": 24.25, "r²SCAN+rVV10": 24.02, "PBEsol": 23.04, "RPBE": 24.86}, {"member": "bare Si₀.₅Ge₀.₅(100), with buckled dimers (p(2×2))", "note": "Its own record lists a doubt.", "r²SCAN": 21.07, "r²SCAN+rVV10": 20.84, "PBEsol": 19.81, "RPBE": 21.55}], "agreement": {"margin": 0.2, "all methods": {"on_each_member's_sign": {"agree": 2, "disagree": 0}, "on_each_pair's_order": {"agree": 1, "disagree": 0}}, "r²SCAN+rVV10 against r²SCAN": {"on_each_member's_sign": {"agree": 2, "disagree": 0}, "on_each_pair's_order": {"agree": 1, "disagree": 0}, "mean_difference": -0.23, "mean_absolute_difference_as_percent_of_the_mean_size": 1.0, "mean_absolute_difference_in_changes_between_members_as_percent_of_their_mean_size": 0.0}, "PBEsol against r²SCAN": {"on_each_member's_sign": {"agree": 2, "disagree": 0}, "on_each_pair's_order": {"agree": 1, "disagree": 0}, "mean_difference": -1.24, "mean_absolute_difference_as_percent_of_the_mean_size": 5.5, "mean_absolute_difference_in_changes_between_members_as_percent_of_their_mean_size": 1.6}, "RPBE against r²SCAN": {"on_each_member's_sign": {"agree": 2, "disagree": 0}, "on_each_pair's_order": {"agree": 1, "disagree": 0}, "mean_difference": 0.545, "mean_absolute_difference_as_percent_of_the_mean_size": 2.4, "mean_absolute_difference_in_changes_between_members_as_percent_of_their_mean_size": 4.1}}}, {"quantity": "the lasting energy of the relaxed slab and of all that left it, in eV", "methods_and_checks": ["Single points in VASP on structures from one r²SCAN trajectory for each member, counted from the slab at rest and the projectile far away. All the methods share those structures, and what an impact leaves is partly chance, so their agreement doesn't make a jump between members a trend. No such energy has been checked against a measurement. The periodic cells are small, which can change what leaves and the damage. Such cells were tested against much larger ones with Ar, on a learned potential. Where either cell lost an atom off its top, both lost as many in about 70%. The counts of broken bonds differed by 28% of their mean. Bonds are judged by distance."], "members": [{"member": "Si₀.₅Ge₀.₅(100)-(2×1), with one Cl on each dimer atom", "note": "One k-point couples the damage to its periodic images, so each method's value includes +0.30 eV, by which a shifted 2×2 mesh changes r²SCAN's on the same structures. Its own record lists a doubt.", "r²SCAN": 6.97, "r²SCAN+rVV10": 6.9, "PBEsol": 5.76, "RPBE": 6.03}, {"member": "bare Si₀.₅Ge₀.₅(100), with buckled dimers (p(2×2))", "note": "One k-point couples the damage to its periodic images, so each method's value includes +0.59 eV, by which a shifted 2×2 mesh changes r²SCAN's on the same structures. Its own record lists a doubt.", "r²SCAN": 4.49, "r²SCAN+rVV10": 4.52, "PBEsol": 4.03, "RPBE": 3.51}], "agreement": {"margin": 0.3, "all methods": {"on_each_member's_sign": {"agree": 2, "disagree": 0}, "on_each_pair's_order": {"agree": 1, "disagree": 0}}, "r²SCAN+rVV10 against r²SCAN": {"on_each_member's_sign": {"agree": 2, "disagree": 0}, "on_each_pair's_order": {"agree": 1, "disagree": 0}, "mean_difference": -0.02, "mean_absolute_difference_as_percent_of_the_mean_size": 0.9, "mean_absolute_difference_in_changes_between_members_as_percent_of_their_mean_size": 4.0}, "PBEsol against r²SCAN": {"on_each_member's_sign": {"agree": 2, "disagree": 0}, "on_each_pair's_order": {"agree": 1, "disagree": 0}, "mean_difference": -0.835, "mean_absolute_difference_as_percent_of_the_mean_size": 14.6, "mean_absolute_difference_in_changes_between_members_as_percent_of_their_mean_size": 30.2}, "RPBE against r²SCAN": {"on_each_member's_sign": {"agree": 2, "disagree": 0}, "on_each_pair's_order": {"agree": 1, "disagree": 0}, "mean_difference": -0.96, "mean_absolute_difference_as_percent_of_the_mean_size": 16.8, "mean_absolute_difference_in_changes_between_members_as_percent_of_their_mean_size": 1.6}}}]}